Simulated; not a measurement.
{"series": "Guests on sites of Ga at the extrinsic stacking fault on (0 0 0 1) in wurtzite GaN", "what_changes": "the guest", "about": "These values are gathered from the members' own records, and the series may have further members that aren't given here. A pair of members is compared in the methods that have both. The methods disagree on it if two put it in opposite orders, each by more than any stated margin, and it's otherwise too close to tell if one is within that margin. Signs are counted likewise. A percentage is null where the mean size is within the margin. Agreement between methods doesn't show that they're right.", "quantities": [{"quantity": "the segregation energy on the site nearest the fault's middle, in eV", "methods_and_checks": [{"for": ["Be on a site of Ga, at a charge of −1", "Mg on a site of Ga, at a charge of −1", "Ca on a site of Ga, at a charge of −1", "Mn on a site of Ga, at a charge of −1", "Zn on a site of Ga, at a charge of −1", "Cd on a site of Ga, at a charge of −1"], "about": "Each energy is against a site far from the fault, and is negative where the fault binds the guest. The fault is polar: in r²SCAN an electron's potential energy steps by −0.287 eV across it, as the height rises towards the cation face. So a negative guest lies 0.287 eV higher anywhere below the fault, until free carriers screen the step. Its energies are shifted to count from the crystal on the other side, with the repeated cell's own field taken out. Every method takes r²SCAN's step, so they agree more than they otherwise would. r²SCAN relaxed a member in the DFT code, with plane waves and PAW, and any other functional is a single point on that structure, scaled to its own volume but for HSE06 and TASK. No segregation energy has been checked against a measurement."}, {"for": ["B on a site of Ga, neutral", "Al on a site of Ga, neutral", "Sc on a site of Ga, neutral", "Fe on a site of Ga, neutral", "As on a site of Ga, neutral", "Y on a site of Ga, neutral", "In on a site of Ga, neutral", "Sb on a site of Ga, neutral"], "about": "Each energy is against a site far from the fault, and is negative where the fault binds the guest. r²SCAN relaxed a member in the DFT code, with plane waves and PAW, and any other functional is a single point on that structure, scaled to its own volume but for HSE06 and TASK. No segregation energy has been checked against a measurement."}, {"for": ["Si on a site of Ga, at a charge of +1", "Ti on a site of Ga, at a charge of +1", "Ge on a site of Ga, at a charge of +1", "Zr on a site of Ga, at a charge of +1", "Sn on a site of Ga, at a charge of +1"], "about": "Each energy is against a site far from the fault, and is negative where the fault binds the guest. The fault is polar: in r²SCAN an electron's potential energy steps by −0.287 eV across it, as the height rises towards the cation face. So a positive guest lies 0.287 eV higher anywhere above the fault, until free carriers screen the step. Its energies are shifted to count from the crystal on the other side, with the repeated cell's own field taken out. Every method takes r²SCAN's step, so they agree more than they otherwise would. r²SCAN relaxed a member in the DFT code, with plane waves and PAW, and any other functional is a single point on that structure, scaled to its own volume but for HSE06 and TASK. No segregation energy has been checked against a measurement."}], "members": [{"member": "Be on a site of Ga, at a charge of −1", "r2SCAN": 0.185, "HSE06": 0.195, "PBEsol": 0.18}, {"member": "B on a site of Ga, neutral", "r2SCAN": -0.013, "HSE06": -0.002, "PBEsol": -0.016}, {"member": "Mg on a site of Ga, at a charge of −1", "r2SCAN": 0.244, "HSE06": 0.245, "PBEsol": 0.24}, {"member": "Al on a site of Ga, neutral", "r2SCAN": 0.017, "HSE06": 0.019, "PBEsol": 0.016}, {"member": "Si on a site of Ga, at a charge of +1", "r2SCAN": 0.094, "HSE06": 0.092, "PBEsol": 0.095}, {"member": "Ca on a site of Ga, at a charge of −1", "r2SCAN": 0.369, "HSE06": 0.356, "PBEsol": 0.357}, {"member": "Sc on a site of Ga, neutral", "r2SCAN": 0.109, "HSE06": 0.102, "PBEsol": 0.104}, {"member": "Ti on a site of Ga, at a charge of +1", "r2SCAN": 0.165, "HSE06": 0.155, "PBEsol": 0.165}, {"member": "Mn on a site of Ga, at a charge of −1", "r2SCAN": 0.157, "HSE06": 0.177, "PBEsol": 0.126}, {"member": "Fe on a site of Ga, neutral", "r2SCAN": -0.003, "HSE06": 0.004, "PBEsol": -0.015}, {"member": "Zn on a site of Ga, at a charge of −1", "r2SCAN": 0.176, "HSE06": 0.183, "PBEsol": 0.171}, {"member": "Ge on a site of Ga, at a charge of +1", "r2SCAN": 0.099, "HSE06": 0.095, "PBEsol": 0.103}, {"member": "As on a site of Ga, neutral", "note": "The lowest form found isn't the same at every site, so a lower one may have been missed at some. The guest or a neighbour lies off its site at the reference, and some sites have another form or direction, which feels its images differently. In five such cases, the DFT code's r²SCAN energies in a cell with twice the sites differed by 0.01 to 0.04 eV (2 to 28%) at the main site, and by up to 0.09 eV at others.", "r2SCAN": 0.095, "HSE06": 0.145, "PBEsol": 0.01}, {"member": "Y on a site of Ga, neutral", "r2SCAN": 0.174, "HSE06": 0.161, "PBEsol": 0.165}, {"member": "Zr on a site of Ga, at a charge of +1", "r2SCAN": 0.243, "HSE06": 0.232, "PBEsol": 0.241}, {"member": "Cd on a site of Ga, at a charge of −1", "r2SCAN": 0.191, "HSE06": 0.185, "PBEsol": 0.182}, {"member": "In on a site of Ga, neutral", "r2SCAN": 0.01, "HSE06": 0.001, "PBEsol": 0.008}, {"member": "Sn on a site of Ga, at a charge of +1", "r2SCAN": 0.113, "HSE06": 0.104, "PBEsol": 0.117}, {"member": "Sb on a site of Ga, neutral", "note": "The lowest form found isn't the same at every site, so a lower one may have been missed at some.", "r2SCAN": -0.058, "HSE06": -0.096, "PBEsol": -0.022}], "agreement": {"margin": 0.01, "all methods": {"on_each_member's_sign": {"agree": 15, "disagree": 0, "too_close_to_tell": 4}, "on_each_pair's_order": {"agree": 141, "disagree": 6, "too_close_to_tell": 24}}, "HSE06 against r2SCAN": {"on_each_member's_sign": {"agree": 16, "disagree": 0, "too_close_to_tell": 3}, "on_each_pair's_order": {"agree": 147, "disagree": 3, "too_close_to_tell": 21}, "mean_difference": -0.000737, "mean_absolute_difference_as_percent_of_the_mean_size": 9.1, "mean_absolute_difference_in_changes_between_members_as_percent_of_their_mean_size": 15.1}, "PBEsol against r2SCAN": {"on_each_member's_sign": {"agree": 16, "disagree": 0, "too_close_to_tell": 3}, "on_each_pair's_order": {"agree": 151, "disagree": 0, "too_close_to_tell": 20}, "mean_difference": -0.00737, "mean_absolute_difference_as_percent_of_the_mean_size": 9.1, "mean_absolute_difference_in_changes_between_members_as_percent_of_their_mean_size": 16.1}}}, {"quantity": "the segregation energy on the next site, 1.6 Å from the fault's middle, in eV", "methods_and_checks": [{"for": ["Be on a site of Ga, at a charge of −1", "Mg on a site of Ga, at a charge of −1", "Ca on a site of Ga, at a charge of −1", "Mn on a site of Ga, at a charge of −1", "Zn on a site of Ga, at a charge of −1", "Cd on a site of Ga, at a charge of −1"], "about": "Each energy is against a site far from the fault, and is negative where the fault binds the guest. The fault is polar: in r²SCAN an electron's potential energy steps by −0.287 eV across it, as the height rises towards the cation face. So a negative guest lies 0.287 eV higher anywhere below the fault, until free carriers screen the step. Its energies are shifted to count from the crystal on the other side, with the repeated cell's own field taken out. Every method takes r²SCAN's step, so they agree more than they otherwise would. r²SCAN relaxed a member in the DFT code, with plane waves and PAW, and any other functional is a single point on that structure, scaled to its own volume but for HSE06 and TASK. No segregation energy has been checked against a measurement."}, {"for": ["B on a site of Ga, neutral", "Al on a site of Ga, neutral", "Sc on a site of Ga, neutral", "Fe on a site of Ga, neutral", "As on a site of Ga, neutral", "Y on a site of Ga, neutral", "In on a site of Ga, neutral", "Sb on a site of Ga, neutral"], "about": "Each energy is against a site far from the fault, and is negative where the fault binds the guest. r²SCAN relaxed a member in the DFT code, with plane waves and PAW, and any other functional is a single point on that structure, scaled to its own volume but for HSE06 and TASK. No segregation energy has been checked against a measurement."}, {"for": ["Si on a site of Ga, at a charge of +1", "Ti on a site of Ga, at a charge of +1", "Ge on a site of Ga, at a charge of +1", "Zr on a site of Ga, at a charge of +1", "Sn on a site of Ga, at a charge of +1"], "about": "Each energy is against a site far from the fault, and is negative where the fault binds the guest. The fault is polar: in r²SCAN an electron's potential energy steps by −0.287 eV across it, as the height rises towards the cation face. So a positive guest lies 0.287 eV higher anywhere above the fault, until free carriers screen the step. Its energies are shifted to count from the crystal on the other side, with the repeated cell's own field taken out. Every method takes r²SCAN's step, so they agree more than they otherwise would. r²SCAN relaxed a member in the DFT code, with plane waves and PAW, and any other functional is a single point on that structure, scaled to its own volume but for HSE06 and TASK. No segregation energy has been checked against a measurement."}], "members": [{"member": "Be on a site of Ga, at a charge of −1", "r2SCAN": 0.093, "HSE06": 0.095, "PBEsol": 0.093}, {"member": "B on a site of Ga, neutral", "r2SCAN": -0.009, "HSE06": 0.002, "PBEsol": -0.012}, {"member": "Mg on a site of Ga, at a charge of −1", "r2SCAN": 0.143, "HSE06": 0.134, "PBEsol": 0.144}, {"member": "Al on a site of Ga, neutral", "r2SCAN": 0.016, "HSE06": 0.017, "PBEsol": 0.014}, {"member": "Si on a site of Ga, at a charge of +1", "r2SCAN": 0.187, "HSE06": 0.194, "PBEsol": 0.183}, {"member": "Ca on a site of Ga, at a charge of −1", "r2SCAN": 0.246, "HSE06": 0.224, "PBEsol": 0.241}, {"member": "Sc on a site of Ga, neutral", "r2SCAN": 0.101, "HSE06": 0.094, "PBEsol": 0.095}, {"member": "Ti on a site of Ga, at a charge of +1", "r2SCAN": 0.253, "HSE06": 0.251, "PBEsol": 0.247}, {"member": "Mn on a site of Ga, at a charge of −1", "r2SCAN": 0.057, "HSE06": 0.067, "PBEsol": 0.034}, {"member": "Fe on a site of Ga, neutral", "r2SCAN": -0.007, "HSE06": 0.0, "PBEsol": -0.019}, {"member": "Zn on a site of Ga, at a charge of −1", "r2SCAN": 0.079, "HSE06": 0.077, "PBEsol": 0.079}, {"member": "Ge on a site of Ga, at a charge of +1", "r2SCAN": 0.194, "HSE06": 0.199, "PBEsol": 0.192}, {"member": "As on a site of Ga, neutral", "note": "The lowest form found isn't the same at every site, so a lower one may have been missed at some. The guest or a neighbour lies off its site at the reference, and some sites have another form or direction, which feels its images differently. In five such cases, the DFT code's r²SCAN energies in a cell with twice the sites differed by 0.01 to 0.04 eV (2 to 28%) at the main site, and by up to 0.09 eV at others.", "r2SCAN": -0.082, "HSE06": -0.107, "PBEsol": -0.062}, {"member": "Y on a site of Ga, neutral", "r2SCAN": 0.16, "HSE06": 0.147, "PBEsol": 0.152}, {"member": "Zr on a site of Ga, at a charge of +1", "r2SCAN": 0.333, "HSE06": 0.329, "PBEsol": 0.324}, {"member": "Cd on a site of Ga, at a charge of −1", "r2SCAN": 0.085, "HSE06": 0.07, "PBEsol": 0.083}, {"member": "In on a site of Ga, neutral", "r2SCAN": 0.008, "HSE06": -0.001, "PBEsol": 0.007}, {"member": "Sn on a site of Ga, at a charge of +1", "r2SCAN": 0.21, "HSE06": 0.209, "PBEsol": 0.209}, {"member": "Sb on a site of Ga, neutral", "note": "The lowest form found isn't the same at every site, so a lower one may have been missed at some.", "r2SCAN": -0.06, "HSE06": -0.098, "PBEsol": -0.026}], "agreement": {"margin": 0.01, "all methods": {"on_each_member's_sign": {"agree": 16, "disagree": 0, "too_close_to_tell": 3}, "on_each_pair's_order": {"agree": 156, "disagree": 0, "too_close_to_tell": 15}}, "HSE06 against r2SCAN": {"on_each_member's_sign": {"agree": 16, "disagree": 0, "too_close_to_tell": 3}, "on_each_pair's_order": {"agree": 158, "disagree": 0, "too_close_to_tell": 13}, "mean_difference": -0.00547, "mean_absolute_difference_as_percent_of_the_mean_size": 8.2, "mean_absolute_difference_in_changes_between_members_as_percent_of_their_mean_size": 10.8}, "PBEsol against r2SCAN": {"on_each_member's_sign": {"agree": 16, "disagree": 0, "too_close_to_tell": 3}, "on_each_pair's_order": {"agree": 162, "disagree": 0, "too_close_to_tell": 9}, "mean_difference": -0.00153, "mean_absolute_difference_as_percent_of_the_mean_size": 6.0, "mean_absolute_difference_in_changes_between_members_as_percent_of_their_mean_size": 8.4}}}]}